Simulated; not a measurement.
{"formula": "Fr2VAs2", "space_group": "Ibam", "property": "a calculation that gave no result", "of": {"calculation": "a fit to the energies of spin orders", "settings": {"transition": "Néel"}}, "method": {"name": "a fit to the energies of spin orders, for the crystal as relaxed in r²SCAN+rVV10", "program": "The DFT code for the ground state"}, "notes": ["The remaining notes are on the crystal's structure and ground state.", "Nearly all the compounds of Fr from which the hull is built are copies of like elements' compounds, so a missing competing phase is likelier than usual.", "r²SCAN+rVV10 can choose the wrong magnetic order, or give one to a crystal that really has none."], "caution": "The crystal's structure or ground state is in some doubt; see the notes after the results.", "structure": {"cell": {"a": 7.853, "b": 14.708, "c": 6.371}, "sites": [["Fr", "8j", 0.155, 0.344, 0], ["V", "4a", 0, 0, 0.25], ["As", "8j", 0.1639, 0.0879, 0]], "relaxed_in": "r²SCAN+rVV10", "starting_structure": "a guess, made by putting other elements into another crystal's structure, with its cell estimated from like compounds, by learned potentials and a fit to DFT's volumes"}, "ground_state": {"method": "r²SCAN+rVV10", "program": "dft", "energy_above_hull_meV_per_atom": 0, "magnetic_order": "antiferromagnetic", "kind_of_order_is_decided_in_this_method": false}, "notes_on_the_results": {"notes": ["The calculation in r²SCAN+rVV10 gave no ordering temperature. The couplings were to be fitted to the energies of collinear orders. 12 runs were made, in cells of up to 20 atoms, of which 5 are left out, for moments that changed their sizes or directions. The k-meshes have 24 to 48 points. That leaves too few to fix the couplings, so there are no values. Spins that turn over or change size with their order don't follow a Heisenberg model.", "The remaining notes are on the crystal's structure and ground state.", "The magnetic order is undecided, since the lowest states are too close to rank with confidence.", "The ground state's band edges weren't searched for again with spin–orbit coupling, so its gap with that may be too wide.", "Calculated moments can open a gap as narrow as this crystal's in one that is really a metal, as r²SCAN's do in TaSe₂, though a real gap may also be wider."]}, "run_times": {"this_calculation": ["r²SCAN+rVV10 single point, 14 runs (20 atoms, spin-polarised): from 46 s to 4.6 min (both of those: 30 k-points) on 16 vCPUs, summing to 28 min.", "r²SCAN+rVV10 single point, 2 runs (10 atoms, 48 k-points, spin-polarised): 1.9 to 5.8 min each on 4 vCPUs (Intel Xeon).", "Together these used 8.1 vCPU-hours."]}}